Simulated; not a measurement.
{"formula": "FrRb4Au5", "space_group": "P4/mmm", "property": "band gap", "method": {"name": "HSE06, without phonons or spin–orbit coupling, but for the values that name the coupling", "program": "dft", "known_error": "In our tests on 27 semiconductors to which it gave under 1 eV, HSE06 missed the measured gap by 0.2 eV on average."}, "notes": ["The change that spin–orbit coupling makes to the gap is from HSE06 made self-consistent with it.", "The remaining notes are on the crystal's structure and ground state.", "Nearly all the compounds of Fr from which the hull is built are copies of like elements' compounds, so a missing competing phase is likelier than usual."], "values": {"band_gap_eV": 0.46, "gap_type": "indirect", "valence_top_at": "A", "conduction_bottom_at": "X", "least_direct_gap_eV": 1.75, "least_direct_gap_at": "A", "band_gap_with_spin_orbit_eV": 0.43, "least_direct_gap_with_spin_orbit_eV": 1.35}, "structure": {"cell": {"a": 4.152, "c": 20.67}, "sites": [["Fr", "1a", 0, 0, 0], ["Rb", "2g", 0, 0, 0.2065], ["Rb", "2g", 0, 0, 0.402], ["Au", "1d", 0.5, 0.5, 0.5], ["Au", "2h", 0.5, 0.5, 0.111], ["Au", "2h", 0.5, 0.5, 0.3039]], "relaxed_in": "r²SCAN", "starting_structure": "a guess, made by putting other elements into another crystal's structure, with its cell estimated from like compounds, by learned potentials and a fit to DFT's volumes"}, "ground_state": {"method": "r²SCAN", "program": "dft", "energy_above_hull_meV_per_atom": 23, "band_gap_eV": 0.66, "band_gap_with_spin_orbit_eV": 0.63, "magnetic_order": "none"}, "run_times": {"this_property": ["HSE06 single point with band energies (10 atoms, 50 k-points, bands at 5 k-points): 18 s on 32 vCPUs (Intel Xeon).", "HSE06 single point with band energies (10 atoms, 16 k-points, bands at 1 k-point): 14 s on 16 vCPUs (Intel Xeon).", "HSE06+SOC single point with band energies (10 atoms, 16 k-points, bands at 1 k-point): 3.5 min on 32 vCPUs (Intel Xeon).", "Together these used 2.1 vCPU-hours."]}}